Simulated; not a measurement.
{"capacitor": "A film of polar (Pca2₁) Hf₀.₅Zr₀.₅O₂ (001), 8 cation planes thick, at the polar bulk's lattice, between Ti(0001) electrodes, polarised upwards, with one O moved from the film's outermost layer into the electrode at the top face", "model": "It's a periodic stack at 0 K, which starts as one domain with abrupt, coherent interfaces, though the search may move their outermost anions. One slab of the electrode joins the film's top to the next image's bottom, which shorts the capacitor. The cell's area is 79.2 Å², each plane has 6 of the film's cations, and the electrodes are strained onto it. The alloy is one ordered arrangement, with the same composition in every layer, so its gap can differ from a random alloy's. Unless a change is named, the film starts stoichiometric, with each face ending in half of a plane of O, one for each outermost cation. Polarisation is counted from the cubic fluorite's, with every O kept between its two planes of cations.", "method": "Plane-wave PAW DFT in VASP 6.6.1 at 520 eV, with 2 irreducible k-points, Gaussian smearing of 0.15 eV and no spin. For each face the learned potential PET-MAD proposed structures, from a basin-hopping search of the registry and the outermost atoms' places, at one orientation of the electrode. Where it found several low ones, they were ranked by three DFT steps each, in a film of 6 cation planes whose middle was held as in the bulk. The whole stack's atoms and its third cell vector were then relaxed in r²SCAN+rVV10, with PET-MAD proposing the steps. Every other method is a single point on that structure. In that relaxed stack PET-MAD tried 18 anions to take and 24 places for the atom. After three DFT steps its best starts had 0.00 eV and 0.37 eV over the one that was relaxed in r²SCAN+rVV10, as a neutral cell. The defect repeats every 79 Å² (1.3×10¹⁴ cm⁻²), with its nearest image 5.2 Å away. A defect can trade electrons with the electrodes, and a charged one is then a sheet of charge, which can cost more than a dilute one would. No atom enters or leaves the cell. Where atoms took each other's sites, the defect is given where it ended. The emptied site is carried with the cation planes beside it. The bands' shifts are those of the electrostatic potential at the cations. A barrier is the distance from the Fermi level to the film's band edge, extrapolated to its outermost cations along the straight line of the electrostatic potential at its middle's atoms, whose slope is the field. In a polar (001) fluorite that line is fitted with a tail from each face, which falls to 31% a plane, so its field is the one that the middle would have without the faces' distortions. r²SCAN+rVV10's edges are those of a crystal that repeats the film's middle, on a Γ-centred mesh and without spin–orbit coupling. A layer's offset is null where it lacks a fifth or more of the bulk's anions. The outermost layer has the O on both sides of the outermost cations.", "known_errors": "Against measurements of which electrode takes more oxygen from Hf₀.₅Zr₀.₅O₂, three of four pairs are in the right order, which just misses our mark. TiN rightly comes before RuO₂, Mo and Pt, but W wrongly comes after Pt, by 0.3 eV (9%). Faces of nearly the same energy can have very different barriers, and the search can miss a lower one. Between HfO₂, Hf₀.₅Zr₀.₅O₂ and ZrO₂ on one electrode, beyond the usual shift between those films, 30% of the barriers differed by over 0.25 eV (14% of their mean), and the worst by 2.5 eV, which can reverse the change on switching. So such a difference may come from the face that was found, and not from the film or electrode.", "numerical_checks": "The relaxation took 8 DFT points, and left a largest force of 0.023 eV/Å. A single point with spin ended with moments of up to 0.49 µB, on Ti, and an energy 0.055 eV a cell lower.", "the_film's_bulk": {"lattice": "stress-free", "atoms_in_its_cell": 12, "that_cell's_r²SCAN+rVV10_edges_A": [5.245, 5.035, 5.057], "angles_deg": [90.0, 90.0, 90.0], "gaps_eV": {"r²SCAN+rVV10": 4.59, "PBEsol": 4.03, "LDA": 3.97, "RPBE": 4.14, "TASK": 5.33, "HSE06": 5.75}, "the_polar_phase's_r²SCAN+rVV10_polarisation_across_the_film_uC_per_cm2": 54.7, "its_PBEsol_optical_permittivity": 5.22}, "the_electrodes": {"crystal": "hcp Ti", "face": "Ti(0001)", "r²SCAN+rVV10_bulk_a_b_c_A": [2.927, 2.927, 4.626], "principal_strains_to_fit_the_film_percent": [3.5, 3.2], "atomic_planes": 6, "atoms_in_its_first_plane": {"Ti": 10}}, "energy_to_make_it_eV": {"r²SCAN+rVV10": -0.58, "PBEsol": -0.76, "LDA": -0.94, "RPBE": -0.4, "the_methods_agree_in_sign": "yes", "PBEsol_on_a_finer_k-mesh": -0.76, "r²SCAN+rVV10_with_spin": -0.56}, "without_the_defect": {"outcome": "It stays polar, with 92% of the bulk's polarisation across its middle, though at a face it became distorted.", "r²SCAN+rVV10_barriers_at_the_bottom_and_top_eV": {"for_electrons": [0.94, 0.45], "for_holes": [3.64, 4.13]}, "r²SCAN+rVV10_upward_field_MV_per_cm": -2.8}, "r²SCAN+rVV10_surroundings": {"the_emptied_site": {"height_above_the_bottom_cation_plane_A": 16.14, "its_nearest_atoms_before_A": "Hf 2.03; Hf 2.10; Zr 2.20; Zr 2.27; O 2.41; O 2.50; O 2.51; O 2.61", "and_after_A": "Hf 1.92; Hf 2.04; Zr 2.10; Zr 2.23; O 2.26; O 2.44; O 2.45; O 2.53"}, "the_moved_or_added_atom": {"height_above_the_bottom_cation_plane_A": 21.08, "its_nearest_atoms_A": "Ti 2.04; Ti 2.05; Ti 2.07; Ti 2.08; Ti 2.08; Ti 2.11", "Bader_charge_e": -1.49, "depth_past_the_electrode's_first_plane_of_metal_A": 1.1}, "electrons_that_the_electrode's_own_atoms_gain_at_the_bottom_and_top_by_Bader": [-0.02, -1.5], "cation_planes_from_the_bottom": {"height_A": [0.0, 2.5, 5.03, 7.56, 10.09, 12.63, 15.14, 17.4], "cations'_offset_above_their_layer's_anions_A": [null, 0.26, 0.27, 0.28, 0.28, 0.27, 0.18, null], "that_offset_in_the_bulk_A": [0.29, 0.29, 0.29, 0.29, 0.29, 0.29, 0.29, 0.29], "states_at_the_Fermi_level_per_eV_and_cation": [0.12, 0.0083, 0.00096, 0.00018, 0.00071, 0.011, 0.068, 0.24], "cations'_mean_Bader_charge_e": [2.18, 2.67, 2.67, 2.67, 2.67, 2.63, 2.41, 1.85], "that_offset_without_the_defect_A": [null, 0.26, 0.27, 0.27, 0.27, 0.26, 0.18, null], "the_defect's_shift_of_the_bands_against_the_Fermi_level_eV": [0.02, 0.06, 0.09, 0.12, 0.14, 0.16, 0.28, 0.24]}}, "r²SCAN+rVV10_structure": {"formula": "O96Hf24Zr24Ti60", "cell_A": [[5.245, 0.0, 0.0], [0.005, 15.105, 0.0], [1.859, -2.984, 33.95]], "only_these_atoms_are_printed": "those within 4.5 Å of the defect", "the_emptied_site_x_y_z_A": [3.87, 13.93, 16.14], "atoms_x_y_z_A": "Hf 0.17 12.81 12.57; Zr 2.80 0.02 12.62; O 1.89 11.83 13.14; O 4.54 1.03 13.38; O 1.91 1.70 13.40; O 4.47 11.21 13.49; O 1.28 14.12 13.85; O 3.91 13.78 13.88; Zr 2.54 12.57 14.99; Hf 5.13 15.01 15.17; Hf 4.79 10.06 15.17; Zr 2.43 2.70 15.21; O 0.93 11.44 15.96; O 3.77 1.27 16.04; O 1.17 1.28 16.13; O 1.35 13.82 16.32; O 3.70 11.52 16.47; Zr 2.20 10.26 17.25; Hf 5.10 2.37 17.38; Hf 5.09 12.87 17.38; Zr 2.67 15.07 17.44; Zr 2.49 5.20 17.53; O 3.38 13.23 18.59; O 0.71 5.81 18.64; O 0.92 11.46 18.67; O 3.44 7.10 18.69; Ti 4.46 14.65 19.82; Ti 1.73 13.10 19.86; Ti 4.22 5.57 19.92; Ti 1.44 1.28 19.92; Ti 4.29 11.62 19.95; Ti 1.69 7.14 19.97; Ti 1.54 4.23 20.05; Ti 4.05 2.47 20.06; O 3.31 4.15 21.08; Ti 5.24 7.02 22.20; Ti 5.05 4.07 22.20; Ti 2.43 2.67 22.25; Ti 5.10 1.11 22.28; Ti 2.56 5.63 22.34; Ti 4.32 5.63 24.50; Ti 1.54 4.08 24.52; Ti 4.19 2.69 24.54"}, "run_times": ["r²SCAN+rVV10 relaxation of the film's bulk crystal in VASP (12 atoms): 974 s on 32 vCPUs (AMD EPYC).", "r²SCAN+rVV10, PBEsol, LDA, RPBE, TASK band edges of the film's bulk crystal in VASP (12 atoms): 110 s on 32 vCPUs (AMD EPYC).", "HSE06 band edges of the film's bulk crystal in VASP (12 atoms): 2,856 s on 32 vCPUs (AMD EPYC).", "r²SCAN+rVV10 Berry phases and PBEsol optical permittivity of the film's bulk crystal in VASP (12 atoms): 1,084 s on 32 vCPUs (AMD EPYC).", "r²SCAN+rVV10 relaxation of an electrode's bulk crystal in VASP (2 atoms): 327 s on 16 vCPUs (AMD EPYC).", "search for an interface's structure with the learned potential PET-MAD, 2 runs (132 atoms): 778 to 1,009 s each on 32 vCPUs (AMD EPYC).", "first relaxation of a capacitor with the learned potential PET-MAD, 8 runs (168 to 204 atoms): 20 to 32 s each on 8 vCPUs (AMD EPYC, Intel Xeon).", "r²SCAN+rVV10 relaxation of a capacitor in VASP, with steps from PET-MAD, 14 runs (168 to 204 atoms): 3,241 to 25,536 s each on 32 vCPUs (AMD EPYC, Intel Xeon).", "search for a defect's site with the learned potential PET-MAD (204 atoms): 209 s on 32 vCPUs (Intel Xeon).", "r²SCAN+rVV10 single point of a capacitor in VASP, with Bader charges by critic2, 2 runs (204 atoms): 2,271 to 3,164 s each on 32 vCPUs (AMD EPYC).", "PBEsol, LDA, RPBE single points of a capacitor in VASP, 2 runs (204 atoms): 2,317 to 2,535 s each on 32 vCPUs (Intel Xeon).", "PBEsol single point of a capacitor in VASP, 2 runs (204 atoms): 3,025 to 3,471 s each on 32 vCPUs (AMD EPYC, Intel Xeon).", "r²SCAN+rVV10 single point of a capacitor with spin in VASP, 2 runs (204 atoms): 7,442 to 10,319 s each on 32 vCPUs (AMD EPYC).", "TASK single point of a capacitor in VASP (204 atoms): 1,778 s on 32 vCPUs (Intel Xeon).", "r²SCAN+rVV10 band edges and Berry phase of a crystal that repeats the film's middle in VASP (12 atoms): 94 s on 32 vCPUs (AMD EPYC)."]}